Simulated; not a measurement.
{"material": "amorphous Si₆₉Sr₃₁ oxynitride with 31% N", "family": "silicate, aluminate and oxynitride glasses", "design": {"Al": 0, "Mg": 0, "Sr": 31, "La": 0, "Y": 0, "Sc": 0, "Ta": 0, "Ti": 0, "nitrogen": 31}, "nominal_atomic_percent": {"Si": 28.01, "Sr": 12.59, "O": 40.99, "N": 18.41}, "method": "One small cell of this glass, which a learned potential quenched from the melt. r²SCAN in the DFT code relaxed the atoms without spin, in a cell whose volume the potential had set, and HSE06 was run on the result. A gap lies between a cell's highest filled and lowest empty levels at Γ, so tail and defect states count. The formation energy is from the elements' crystals and O₂ and N₂ molecules, with no correction. The quench is many orders of magnitude faster than any real melt's, and the glass has no hydrogen or pores, so a deposited film may be denser or lighter. This composition may crystallise, unmix or lose nitrogen when it is really melted.", "check_against_measurements": "None of these values has been checked against measurements.", "atoms_in_the_cell": {"N": 14, "O": 31, "Si": 21, "Sr": 10}, "shows_crystalline_order": false, "formation_energy_ev_per_atom": -2.455, "r2scan_gap_ev": 3.672, "hse06_gap_ev": 4.577, "relaxation": {"converged": true, "steps": 9, "energy_change_ev": -0.126, "largest_force_left_ev_per_angstrom": 0.051}, "structure_from_the_learned_potential": {"cubic_cell_side_angstrom": 10.265, "positions_angstrom": {"N": [[2.685, 9.895, 8.781], [8.998, 4.038, 4.61], [7.179, 5.038, 6.445], [10.191, 9.647, 2.487], [4.487, 3.94, 2.532], [6.098, 1.358, 5.71], [3.082, 7.188, 9.721], [5.587, 5.942, 8.913], [0.399, 8.611, 10.124], [2.586, 9.687, 1.196], [7.698, 4.694, 9.302], [9.425, 2.145, 2.361], [4.148, 8.905, 6.543], [10.234, 3.432, 9.796]], "O": [[0.09, 1.022, 4.711], [9.627, 4.542, 7.344], [0.659, 1.205, 0.501], [3.262, 4.922, 7.939], [8.241, 2.533, 6.917], [7.02, 0.9, 8.426], [7.267, 3.729, 2.378], [8.385, 6.949, 4.628], [6.153, 5.506, 3.97], [5.655, 9.329, 4.194], [1.884, 3.333, 1.65], [6.013, 7.311, 5.803], [9.996, 6.224, 9.168], [1.032, 2.146, 7.026], [2.908, 5.193, 4.987], [7.894, 7.348, 10.163], [5.829, 3.215, 7.777], [3.96, 1.604, 0.132], [1.204, 7.112, 4.455], [3.533, 4.719, 0.189], [5.792, 1.253, 2.931], [2.642, 2.035, 4.871], [6.231, 5.87, 1.341], [8.055, 0.254, 3.98], [5.101, 9.566, 0.04], [2.556, 5.932, 2.422], [1.605, 8.049, 7.594], [3.859, 7.525, 4.089], [9.808, 4.471, 1.975], [8.87, 8.551, 8.008], [1.69, 10.093, 6.125]], "Si": [[5.972, 4.71, 2.554], [7.068, 6.22, 5.159], [6.42, 0.568, 4.249], [9.419, 4.649, 9.014], [1.945, 8.311, 9.274], [9.522, 0.705, 3.294], [3.104, 4.483, 1.747], [0.88, 9.903, 1.11], [2.603, 6.424, 4.042], [6.504, 4.724, 7.997], [3.809, 5.789, 9.19], [0.238, 2.963, 1.166], [4.849, 8.314, 5.187], [8.574, 3.977, 6.175], [2.697, 9.314, 7.155], [1.402, 1.413, 5.656], [9.352, 7.752, 9.324], [6.893, 5.999, 10.103], [8.823, 3.624, 3.031], [6.73, 1.87, 7.151], [3.621, 0.016, 10.201]], "Sr": [[3.384, 1.449, 2.68], [6.171, 8.804, 8.185], [2.435, 2.819, 8.996], [6.356, 1.72, 0.625], [4.541, 3.541, 5.332], [9.662, 1.079, 8.548], [9.796, 8.742, 5.568], [4.347, 7.867, 1.644], [9.925, 6.927, 2.561], [1.385, 5.711, 6.735]]}}, "structure_relaxed_by_dft": {"cubic_cell_side_angstrom": 10.265, "positions_angstrom": {"N": [[2.682, 9.879, 8.77], [9.05, 4.041, 4.618], [7.196, 5.044, 6.449], [10.204, 9.658, 2.5], [4.508, 3.958, 2.512], [6.107, 1.329, 5.752], [3.098, 7.203, 9.717], [5.578, 5.921, 8.928], [0.389, 8.634, 10.108], [2.587, 9.653, 1.181], [7.726, 4.73, 9.276], [9.469, 2.163, 2.39], [4.131, 8.907, 6.528], [10.24, 3.429, 9.794]], "O": [[0.041, 1.007, 4.751], [9.652, 4.546, 7.347], [0.697, 1.216, 0.515], [3.24, 4.936, 7.929], [8.241, 2.55, 6.929], [7.03, 0.92, 8.467], [7.283, 3.715, 2.413], [8.366, 6.998, 4.656], [6.19, 5.512, 3.962], [5.696, 9.306, 4.224], [1.888, 3.36, 1.649], [5.978, 7.285, 5.815], [10.003, 6.233, 9.171], [1.042, 2.142, 7.044], [2.99, 5.216, 4.975], [7.894, 7.352, 10.159], [5.831, 3.215, 7.784], [3.932, 1.582, 0.13], [1.226, 7.09, 4.439], [3.534, 4.721, 0.171], [5.702, 1.258, 2.99], [2.605, 1.999, 4.865], [6.271, 5.876, 1.34], [8.022, 0.291, 3.936], [5.096, 9.561, 0.027], [2.569, 5.939, 2.409], [1.6, 8.021, 7.596], [3.864, 7.55, 4.052], [9.797, 4.505, 1.956], [8.848, 8.528, 7.991], [1.664, 10.074, 6.13]], "Si": [[6.0, 4.711, 2.554], [7.059, 6.231, 5.176], [6.397, 0.564, 4.271], [9.444, 4.661, 9.008], [1.948, 8.312, 9.274], [9.508, 0.706, 3.305], [3.116, 4.497, 1.73], [0.88, 9.898, 1.112], [2.638, 6.423, 4.023], [6.503, 4.725, 7.998], [3.789, 5.797, 9.176], [0.249, 2.956, 1.166], [4.843, 8.303, 5.181], [8.593, 3.981, 6.177], [2.674, 9.29, 7.141], [1.371, 1.391, 5.667], [9.349, 7.75, 9.309], [6.902, 5.999, 10.091], [8.862, 3.646, 3.035], [6.744, 1.869, 7.176], [3.613, 10.263, 10.189]], "Sr": [[3.284, 1.423, 2.663], [6.125, 8.844, 8.158], [2.435, 2.823, 8.988], [6.284, 1.718, 0.682], [4.539, 3.466, 5.285], [9.679, 1.113, 8.555], [9.84, 8.722, 5.591], [4.343, 7.877, 1.615], [9.879, 6.914, 2.61], [1.397, 5.683, 6.656]]}}, "run_times": ["a learned potential's quench at 7 K/ps in LAMMPS, 4 melts to a run, 4 runs (401 to 402 atoms): 2,771 to 4,075 s each on 4 vCPUs (AMD EPYC).", "a learned potential's quench of 6 small cells in LAMMPS (79 atoms): 258 s on 4 vCPUs (AMD EPYC).", "r²SCAN relaxation, 6 runs (76 to 84 atoms): 38 to 165 s each on 16 vCPUs (Intel Xeon).", "r²SCAN single point, 6 runs (76 to 84 atoms): 8 to 18 s each on 16 vCPUs (Intel Xeon).", "HSE06 single point, 6 runs (76 to 84 atoms): 19 to 53 s each on 16 vCPUs (Intel Xeon)."]}